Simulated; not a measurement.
{"series": "The ideal strength of wurtzite AlN in tension along [0 0 0 1], with a guest on 1 of 8 N sites", "what_changes": "the guest", "about": "These values are gathered from the members' own records, and the series may have further members that aren't given here. A pair of members is compared in the methods that have both. The methods disagree on it if two put it in opposite orders, each by more than any stated margin, and it's otherwise too close to tell if one is within that margin. Signs are counted likewise. A percentage is null where the mean size is within the margin. Agreement between methods doesn't show that they're right.", "quantities": [{"quantity": "the peak stress, in GPa", "methods_and_checks": ["The ideal strength is the first peak of the true stress against the engineering strain, along a path that keeps the cell's periodicity and the symmetry that the load leaves. It is an upper bound for a crystal with no defects, and real ones usually fail far below it. But where a guest's first peak comes at under 65% of the strain of the pure host's, its path is followed on, and a clearly higher peak is given in its place, unless the cell keeps a strain of over 5% along the load, or a change in energy of over 0.2 eV, once it's unloaded from there. Each functional followed its own path in VASP 6.6.1 (a patched build), but any value of HSE06's is an estimate from a single point. Earlier instabilities were tested only in the pure host. Values of this sort haven't been checked against measurements."], "members": [{"member": "C", "note": "In r²SCAN the peak is a later one. The stress has a first peak of 7.93 GPa at a strain of 3.1%, where the guest probably rearranges, and then climbs higher. In r²SCAN the structure changes abruptly, or the stress dips, just past 3.1% strain and 7.93 GPa, so its highest stress may be another form's. The guest's cell distorts with no load, and only one of that distortion's orientations to the load was followed.", "r2SCAN": 40.2, "PBEsol": 38.9, "RPBE": 33.7, "HSE06": 40.2}, {"member": "O", "note": "In PBEsol the cell's moment is under 0.5 μB with no load and under 0.5 at the highest stress, where r²SCAN starts with 1.0, so it may follow another magnetic state. In RPBE the cell's moment is under 0.5 μB with no load and under 0.5 at the highest stress, where r²SCAN starts with 1.0, so it may follow another magnetic state. The guest's cell distorts with no load, and only one of that distortion's orientations to the load was followed. ", "r2SCAN": 36.4, "PBEsol": 27.9, "RPBE": 23.5, "HSE06": 36.3}, {"member": "Si", "note": "In PBEsol the cell's moment is under 0.5 μB with no load and under 0.5 at the highest stress, where r²SCAN starts with 0.8, so it may follow another magnetic state. In RPBE the cell's moment is under 0.5 μB with no load and under 0.5 at the highest stress, where r²SCAN starts with 0.8, so it may follow another magnetic state.", "r2SCAN": 25.8, "PBEsol": 25.0, "RPBE": 21.1, "HSE06": 25.5}, {"member": "P", "r2SCAN": 30.0, "PBEsol": 29.3, "RPBE": 25.1, "HSE06": 29.9}, {"member": "S", "note": "In PBEsol the cell's moment is under 0.5 μB with no load and under 0.5 at the highest stress, where r²SCAN starts with 1.0, so it may follow another magnetic state. In RPBE the cell's moment is 1.0 μB with no load and under 0.5 at the highest stress, and it jumps on the way.", "r2SCAN": 30.9, "PBEsol": 29.5, "RPBE": 25.0, "HSE06": 30.9}, {"member": "As", "r2SCAN": 27.8, "PBEsol": 27.2, "RPBE": 23.0, "HSE06": 27.6}, {"member": "Sb", "r2SCAN": 22.2, "PBEsol": 21.8, "RPBE": 18.4, "HSE06": 22.0}, {"member": "Te", "r2SCAN": 22.3, "PBEsol": 21.9, "RPBE": 18.0, "HSE06": 22.3}, {"member": "Bi", "r2SCAN": 21.0, "PBEsol": 20.3, "RPBE": 17.0, "HSE06": 20.8}], "agreement": {"margin": 0.2, "all methods": {"on_each_member's_sign": {"agree": 9, "disagree": 0}, "on_each_pair's_order": {"agree": 32, "disagree": 3, "too_close_to_tell": 1}}, "PBEsol against r2SCAN": {"on_each_member's_sign": {"agree": 9, "disagree": 0}, "on_each_pair's_order": {"agree": 32, "disagree": 2, "too_close_to_tell": 2}, "mean_difference": -1.64, "mean_absolute_difference_as_percent_of_the_mean_size": 5.8, "mean_absolute_difference_in_changes_between_members_as_percent_of_their_mean_size": 26.2}, "RPBE against r2SCAN": {"on_each_member's_sign": {"agree": 9, "disagree": 0}, "on_each_pair's_order": {"agree": 32, "disagree": 2, "too_close_to_tell": 2}, "mean_difference": -5.76, "mean_absolute_difference_as_percent_of_the_mean_size": 20.2, "mean_absolute_difference_in_changes_between_members_as_percent_of_their_mean_size": 33.6}, "HSE06 against r2SCAN": {"on_each_member's_sign": {"agree": 9, "disagree": 0}, "on_each_pair's_order": {"agree": 35, "disagree": 0, "too_close_to_tell": 1}, "mean_difference": -0.122, "mean_absolute_difference_as_percent_of_the_mean_size": 0.4, "mean_absolute_difference_in_changes_between_members_as_percent_of_their_mean_size": 1.6}}}, {"quantity": "the peak stress's change from the pure host's, in per cent", "methods_and_checks": ["The ideal strength is the first peak of the true stress against the engineering strain, along a path that keeps the cell's periodicity and the symmetry that the load leaves. It is an upper bound for a crystal with no defects, and real ones usually fail far below it. But where a guest's first peak comes at under 65% of the strain of the pure host's, its path is followed on, and a clearly higher peak is given in its place, unless the cell keeps a strain of over 5% along the load, or a change in energy of over 0.2 eV, once it's unloaded from there. Each functional followed its own path in VASP 6.6.1 (a patched build), but any value of HSE06's is an estimate from a single point. Earlier instabilities were tested only in the pure host. Values of this sort haven't been checked against measurements."], "members": [{"member": "C", "note": "In r²SCAN the peak is a later one. The stress has a first peak of 7.93 GPa at a strain of 3.1%, where the guest probably rearranges, and then climbs higher. In r²SCAN the structure changes abruptly, or the stress dips, just past 3.1% strain and 7.93 GPa, so its highest stress may be another form's. The guest's cell distorts with no load, and only one of that distortion's orientations to the load was followed.", "r2SCAN": -5.8, "PBEsol": -5.2, "RPBE": -5.0}, {"member": "O", "note": "In PBEsol the cell's moment is under 0.5 μB with no load and under 0.5 at the highest stress, where r²SCAN starts with 1.0, so it may follow another magnetic state. In RPBE the cell's moment is under 0.5 μB with no load and under 0.5 at the highest stress, where r²SCAN starts with 1.0, so it may follow another magnetic state. The guest's cell distorts with no load, and only one of that distortion's orientations to the load was followed. ", "r2SCAN": -14.9, "PBEsol": -32.0, "RPBE": -33.8}, {"member": "Si", "note": "In PBEsol the cell's moment is under 0.5 μB with no load and under 0.5 at the highest stress, where r²SCAN starts with 0.8, so it may follow another magnetic state. In RPBE the cell's moment is under 0.5 μB with no load and under 0.5 at the highest stress, where r²SCAN starts with 0.8, so it may follow another magnetic state.", "r2SCAN": -39.6, "PBEsol": -39.2, "RPBE": -40.5}, {"member": "P", "r2SCAN": -29.7, "PBEsol": -28.6, "RPBE": -29.5}, {"member": "S", "note": "In PBEsol the cell's moment is under 0.5 μB with no load and under 0.5 at the highest stress, where r²SCAN starts with 1.0, so it may follow another magnetic state. In RPBE the cell's moment is 1.0 μB with no load and under 0.5 at the highest stress, and it jumps on the way.", "r2SCAN": -27.7, "PBEsol": -28.1, "RPBE": -29.5}, {"member": "As", "r2SCAN": -35.0, "PBEsol": -33.8, "RPBE": -35.2}, {"member": "Sb", "r2SCAN": -48.0, "PBEsol": -47.1, "RPBE": -48.2}, {"member": "Te", "r2SCAN": -47.7, "PBEsol": -46.6, "RPBE": -49.2}, {"member": "Bi", "r2SCAN": -50.8, "PBEsol": -50.5, "RPBE": -52.1}], "agreement": {"margin": 2.0, "all methods": {"on_each_member's_sign": {"agree": 9, "disagree": 0}, "on_each_pair's_order": {"agree": 31, "disagree": 2, "too_close_to_tell": 3}}, "PBEsol against r2SCAN": {"on_each_member's_sign": {"agree": 9, "disagree": 0}, "on_each_pair's_order": {"agree": 31, "disagree": 2, "too_close_to_tell": 3}, "mean_difference": -1.32, "mean_absolute_difference_as_percent_of_the_mean_size": 7.7, "mean_absolute_difference_in_changes_between_members_as_percent_of_their_mean_size": 24.2}, "RPBE against r2SCAN": {"on_each_member's_sign": {"agree": 9, "disagree": 0}, "on_each_pair's_order": {"agree": 31, "disagree": 2, "too_close_to_tell": 3}, "mean_difference": -2.64, "mean_absolute_difference_as_percent_of_the_mean_size": 8.6, "mean_absolute_difference_in_changes_between_members_as_percent_of_their_mean_size": 26.9}}}]}